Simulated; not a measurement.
{"formula": "CaSc2Ni3", "space_group": "P4/mmm", "property": "Bader charges", "method": {"name": "r²SCAN, with Bader's analysis of the density", "program": "our DFT code", "known_error": "In our tests on over 100 crystals, our DFT code's and VASP's mean charges of an element differed by 0.01 e in the median, and by about 0.3 e at most, in perchlorates, where our DFT code's match a calculation with all the electrons."}, "notes": ["Sites are numbered by element in the order of the structure's list, and are given only where an element's atoms differ by 0.05 e or more.", "A Bader charge is not an oxidation state: in a salt it's usually smaller, and in an alloy it also counts how the atoms share the space.", "Our own script averages the atoms' charges, and gives any maximum of the density on a bond between two like atoms of a non-metal or metalloid to those atoms.", "Electrons between the atoms, as in an electride, count as an atom's unless the density has a maximum there."], "structure": {"cell": {"a": 3.21, "c": 9.841}, "sites": [["Ca", "1a", 0, 0, 0], ["Sc", "2g", 0, 0, 0.3415], ["Ni", "1d", 0.5, 0.5, 0.5], ["Ni", "2h", 0.5, 0.5, 0.207]], "relaxed_in": "r²SCAN", "starting_structure": "a guess, made by putting other elements into a known structure and scaling its cell"}, "values": {"mean_charges_e": {"Ca": 1.24, "Sc": 1.46, "Ni": -1.39}, "charges_of_unlike_sites_e": {"Ni1": -1.34, "Ni2": -1.42}, "mean_basin_volumes_Å3": {"Ca": 14.0, "Sc": 10.8, "Ni": 21.9}}, "ground_state": {"method": "r²SCAN", "program": "our DFT code", "energy_above_hull_meV_per_atom": 100, "magnetic_order": "none"}, "run_times": {"this_property": ["Our DFT code, r²SCAN single point with Bader charges (6 atoms, 864 k-points): 10 s on 4 vCPUs (AMD EPYC)."]}}